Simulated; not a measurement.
{"formula": "RaHg2F8", "space_group": "I422", "property": "magnetic ground state among collinear orders", "method": {"name": "r²SCAN", "program": "dft", "known_error": "On insulators without a U in our tests, it told rightly whether a magnet has a net moment or is an antiferromagnet in 124 of 135, missed measured ordered moments by 0.4 μB on average, and gave an order to 9 of 22 that really have none."}, "notes": ["The moments are spins alone, and a site's is that within a sphere whose radius is about 0.4 of its atom's shortest bond.", "The values with spin–orbit coupling rest on a further run, with no atom moved and the spins started along c. All the others leave it out.", "Nearly all the compounds of Ra from which the hull is built are copies of like elements' compounds, so a missing competing phase is likelier than usual.", "With spin–orbit coupling a gap in r²SCAN is usually too narrow, so it needn't be nearer the real one than the gap without."], "caution": "Some of these results are doubtful; see the notes after them.", "values": {"magnetic_order": "antiferromagnetic", "kind_of_order_is_decided_in_this_method": true, "net_moment_μB_per_formula_unit": 0.0, "site_moments_μB": {"Hg": [0.34, -0.34], "F": [0.17, -0.17]}, "with_spin_orbit": {"sizes_of_spin_moments_μB": {"Hg": 0.33, "F": 0.16}}, "without_it_on_the_same_k_points": {"sizes_of_spin_moments_μB": {"Hg": 0.34, "F": 0.17}}, "list_of_orders": [{"order": "the ground state's order (spins opposed in none of the Hg–Hg pairs at 4.02 Å and all at 6.46 Å)", "energy_meV_per_magnetic_atom": -0.5}, {"order": "parallel spins", "energy_meV_per_magnetic_atom": 0}, {"order": "spins opposed in half of the Hg–Hg pairs at 4.02 Å and all at 6.46 Å", "energy_meV_per_magnetic_atom": 0.3}, {"order": "spins opposed in half of the Hg–Hg pairs at 4.02 Å and half at 6.46 Å", "energy_meV_per_magnetic_atom": 0.3}, {"order": "spins opposed in all of the Hg–Hg pairs at 4.02 Å and none at 6.46 Å", "energy_meV_per_magnetic_atom": 0.8}]}, "structure": {"cell": {"a": 5.682, "c": 12.913}, "sites": [["Ra", "2a", 0, 0, 0], ["Hg", "4d", 0, 0.5, 0.25], ["F", "16k", 0.1856, 0.3069, 0.8566]], "relaxed_in": "r²SCAN", "starting_structure": "a guess, made by putting other elements into another crystal's structure, with its cell estimated from like compounds, by learned potentials and a fit to DFT's volumes"}, "ground_state": {"method": "r²SCAN", "program": "dft", "energy_above_hull_meV_per_atom": 22}, "notes_on_the_results": {"notes": ["By their coarse meshes of k-points, the list's energies can be several meV off.", "Spins are parallel out to 5.68 Å, and opposed in all of the Hg–Hg pairs at 6.46 Å and in all at 7.60 Å. The spins form alternating (001) layers, 6.5 Å apart.", "This is the lowest state found from eight collinear starts. The list's distances and energies, per Hg, are from rougher runs with fewer k-points, on the structure relaxed from parallel spins. With the full k-points, and relaxed only where that promised a gain, this state lies 0.5 meV per Hg below parallel spins. Relaxing this order promised next to no gain, so its structure is the one to which the parallel start relaxed. The list leaves out further states, from +0.3 up.", "At its size, the gap in r²SCAN is typically 20 to 40% too narrow, by our tests, and can be under half the real one."]}}